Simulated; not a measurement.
{"formula": "La2Rh3Ir3B4", "space_group": "P2/m", "property": "orbital make-up of the electronic states", "method": {"name": "r²SCAN, with Löwdin's projections of the states", "program": "our DFT code", "known_error": "In our tests on 61 crystals, our DFT code and VASP agreed within 0.05 eV on a centre and 1 point on a share nine times in ten, but another choice of orbitals often changes a share by 10 to 60% of itself, and typically moves a centre by 0.1 eV, or by 0.3 for an early metal's d and 0.7 for a metal's p."}, "notes": ["Our DFT code projects the states on free atoms' orbitals, made orthogonal by Löwdin's method, and our own script averages over energy, so counts and shares are approximate.", "A shell's centre is the mean energy of the middle 80% of its filled states, over all its element's atoms, and its marks are the means around their 10% and 90% points. Its count includes its share of the bonds, so a formally empty shell has one too.", "Energies are from the Fermi level, and states are counted down to −12 eV, or −17 for La 5d and B 2p. A shell may have gaps between its marks, so its centre is a mean and needn't be a level. Weight in a distant band can pull a mark far out, and the centre too.", "Densities of states are of both spins, and are converged to about 5%, except beside narrow peaks and in dips. Those at the Fermi level are averaged over about 0.1 eV, so beside a steep edge they take in its tail.", "The rest of the states lies in shells that aren't named, such as most elements' outer s, or in no orbital, as between the atoms. Most metals' empty p shells aren't projected on, so their neighbours' counts and shares take in part of that weight.", "The d shell of La is wide enough to take in part of the neighbours' states, so its weight in the filled states and at the Fermi level can be too high.", "The f shell of La is empty in the free atom, so its count is mixed in from other states, and its weight in the filled states and at the Fermi level depends much on the projection.", "These states are calculated without spin–orbit coupling, which would split Ir 5d."], "values": {"filled_shells": {"La 5d": {"electrons_per_atom": 2.1, "centre_eV": -3.41, "lower_mark_eV": -7.8, "upper_mark_eV": -0.7}, "La 4f": {"electrons_per_atom": 0.3, "centre_eV": -2.36, "lower_mark_eV": -5.1, "upper_mark_eV": -0.5}, "Rh 4d": {"electrons_per_atom": 8.1, "centre_eV": -3.19, "lower_mark_eV": -6.0, "upper_mark_eV": -1.3}, "Ir 5d": {"electrons_per_atom": 7.8, "centre_eV": -3.62, "lower_mark_eV": -6.7, "upper_mark_eV": -1.4}, "B 2p": {"electrons_per_atom": 2.4, "centre_eV": -4.47, "lower_mark_eV": -7.2, "upper_mark_eV": -1.2}}, "states_at_the_fermi_level_per_eV_per_atom": 0.41, "mean_states_per_eV_per_atom_in_ranges_from_the_fermi_level": {"−1.5 to 0 eV": 0.43, "−0.3 to 0 eV": 0.42, "0 to 0.3 eV": 0.37, "0 to 1.5 eV": 0.39}, "shares_at_the_fermi_level_percent": {"Ir 5d": 29, "Rh 4d": 27, "B 2p": 20, "La 5d": 10, "La 4f": 3, "the rest": 12}, "states_at_the_fermi_level_per_eV_per_atom_of_its_element": {"La 5d": 0.26, "La 4f": 0.072, "Rh 4d": 0.44, "Ir 5d": 0.47, "B 2p": 0.24}}, "structure": {"cell": {"a": 5.532, "b": 3.122, "c": 9.565, "beta": 90.06}, "sites": [["La", "2m", 0.2485, 0, 0.7507], ["Rh", "1b", 0, 0.5, 0], ["Rh", "1e", 0.5, 0.5, 0], ["Rh", "1f", 0, 0.5, 0.5], ["Ir", "1h", 0.5, 0.5, 0.5], ["Ir", "2n", 0.2505, 0.5, 0.2494], ["B", "2m", 0.2501, 0, 0.0845], ["B", "2m", 0.2506, 0, 0.4167]], "relaxed_in": "r²SCAN", "starting_structure": "a guess, made by putting other elements into another crystal's structure, and relaxing or resizing it with learned potentials"}, "ground_state": {"method": "r²SCAN", "program": "our DFT code", "energy_above_hull_meV_per_atom": 47, "magnetic_order": "none"}, "notes_on_the_results": {"notes": ["Within 1.5 eV of the Fermi level the density of states, per eV and atom and averaged over about 0.1 eV, is highest (0.90) at the lower end of that range. Within 1.5 eV of the Fermi level it is lowest (0.29) at −0.70 eV."]}, "run_times": {"this_property": ["Our DFT code, r²SCAN single point with density of states (12 atoms, 308 k-points, 1,764-point k-mesh for the density of states): 37 s on 16 vCPUs (AMD EPYC)."]}}